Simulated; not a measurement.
{"series": "Wet etching by water, helped by HF, with 3 further water molecules: Si(OSiH₃)₂R–OSiH₃", "what_changes": "the group R on the centre", "about": "These values are gathered from the members' own records, and the series may have further members that aren't given here. A pair of members is compared in the methods that have both. The methods disagree on it if two put it in opposite orders, each by more than any stated margin, and it's otherwise too close to tell if one is within that margin. Signs are counted likewise. A percentage is null where the mean size is within the margin. Agreement between methods doesn't show that they're right.", "quantities": [{"quantity": "the free-energy barrier at 25 °C, in kJ/mol, as the largest rise from the separate reactants, their complex or an intermediate", "methods_and_checks": ["Each cluster is a free molecule, whose name gives the bond that breaks after a dash, or as atoms 1 and 2 of its SMILES, and one step's rate isn't a film's etch rate. The functionals' values are def2-TZVPD single points by PySCF 2.15.1, in SMD water unless another continuum is named, on B3LYP-D4's structures, which a learned potential proposed, and with B3LYP-D4's vibrations. Any CCSD(T) is Psi4 1.11's DLPNO, with MP2's correction to the basis limit and ωB97M-V's solvation. The separate reactants are the cluster alone, and the etchant with its waters, each at 1 mol/L but for water, which is pure. Every method's barrier is along the path whose top is the lowest found by ωB97M-V, though it may start from a minimum beside that path, and every method's highest free energy is on that same path, which needn't be the lowest by the other methods. These calculations missed their check against measurements. ωB97M-V's barriers are 13 kJ/mol (17%) off on average for molecules in water, and order 49 of 53 clearly different pairs rightly, but its differences are about as far off as the measured ones are large. Against films' etch rates it's 27 kJ/mol (30%) off for Si, Ge and their compounds, and 44 (54%) too low for metals' oxides. It orders only 24 of 35 clear pairs of films rightly, and wrongly makes nitride faster than silica in dilute HF, and Ge slower than Si in H₂O₂.", "Water's own path also runs in such a bath, so a barrier above water's doesn't mean that this etchant slows the step."], "members": [{"member": "Si(OSiH₃)₂(OH)–OSiH₃", "note": "Associative.", "ωB97M-V": 87.3, "PBE0-D3(BJ)": 85.3, "r²SCAN-D4": 75.7, "LC-ωPBE-D3(BJ)": 83.2, "ωB97M-V in C-PCM": 96.0}, {"member": "Si(OSiH₃)₂F–OSiH₃", "note": "Associative.", "ωB97M-V": 69.8, "PBE0-D3(BJ)": 70.0, "r²SCAN-D4": 57.7, "LC-ωPBE-D3(BJ)": 68.1, "ωB97M-V in C-PCM": 81.7}, {"member": "Si(OSiH₃)₂(CH₃)–OSiH₃", "note": "Direct.", "ωB97M-V": 105.0, "PBE0-D3(BJ)": 103.3, "r²SCAN-D4": 93.8, "LC-ωPBE-D3(BJ)": 100.6, "ωB97M-V in C-PCM": 114.5}], "agreement": {"margin": 4.0, "all methods": {"on_each_member's_sign": {"agree": 3, "disagree": 0}, "on_each_pair's_order": {"agree": 3, "disagree": 0}}, "PBE0-D3(BJ) against ωB97M-V": {"on_each_member's_sign": {"agree": 3, "disagree": 0}, "on_each_pair's_order": {"agree": 3, "disagree": 0}, "mean_difference": -1.17, "mean_absolute_difference_as_percent_of_the_mean_size": 1.5, "mean_absolute_difference_in_changes_between_members_as_percent_of_their_mean_size": 6.3}, "r²SCAN-D4 against ωB97M-V": {"on_each_member's_sign": {"agree": 3, "disagree": 0}, "on_each_pair's_order": {"agree": 3, "disagree": 0}, "mean_difference": -11.6, "mean_absolute_difference_as_percent_of_the_mean_size": 13.3, "mean_absolute_difference_in_changes_between_members_as_percent_of_their_mean_size": 2.6}, "LC-ωPBE-D3(BJ) against ωB97M-V": {"on_each_member's_sign": {"agree": 3, "disagree": 0}, "on_each_pair's_order": {"agree": 3, "disagree": 0}, "mean_difference": -3.4, "mean_absolute_difference_as_percent_of_the_mean_size": 3.9, "mean_absolute_difference_in_changes_between_members_as_percent_of_their_mean_size": 7.7}, "ωB97M-V in C-PCM against ωB97M-V": {"on_each_member's_sign": {"agree": 3, "disagree": 0}, "on_each_pair's_order": {"agree": 3, "disagree": 0}, "mean_difference": 10.0, "mean_absolute_difference_as_percent_of_the_mean_size": 11.5, "mean_absolute_difference_in_changes_between_members_as_percent_of_their_mean_size": 9.1}}}, {"quantity": "the path's highest free energy above the separate reactants at 25 °C, in kJ/mol", "methods_and_checks": ["Each cluster is a free molecule, whose name gives the bond that breaks after a dash, or as atoms 1 and 2 of its SMILES, and one step's rate isn't a film's etch rate. The functionals' values are def2-TZVPD single points by PySCF 2.15.1, in SMD water unless another continuum is named, on B3LYP-D4's structures, which a learned potential proposed, and with B3LYP-D4's vibrations. Any CCSD(T) is Psi4 1.11's DLPNO, with MP2's correction to the basis limit and ωB97M-V's solvation. The separate reactants are the cluster alone, and the etchant with its waters, each at 1 mol/L but for water, which is pure. Every method's barrier is along the path whose top is the lowest found by ωB97M-V, though it may start from a minimum beside that path, and every method's highest free energy is on that same path, which needn't be the lowest by the other methods. These calculations missed their check against measurements. ωB97M-V's barriers are 13 kJ/mol (17%) off on average for molecules in water, and order 49 of 53 clearly different pairs rightly, but its differences are about as far off as the measured ones are large. Against films' etch rates it's 27 kJ/mol (30%) off for Si, Ge and their compounds, and 44 (54%) too low for metals' oxides. It orders only 24 of 35 clear pairs of films rightly, and wrongly makes nitride faster than silica in dilute HF, and Ge slower than Si in H₂O₂.", "Water's own path also runs in such a bath, so a barrier above water's doesn't mean that this etchant slows the step."], "members": [{"member": "Si(OSiH₃)₂(OH)–OSiH₃", "ωB97M-V": 87.3, "PBE0-D3(BJ)": 85.3, "r²SCAN-D4": 75.7, "LC-ωPBE-D3(BJ)": 83.2, "ωB97M-V in C-PCM": 96.0}, {"member": "Si(OSiH₃)₂F–OSiH₃", "ωB97M-V": 69.8, "PBE0-D3(BJ)": 70.0, "r²SCAN-D4": 57.7, "LC-ωPBE-D3(BJ)": 68.1, "ωB97M-V in C-PCM": 81.7}, {"member": "Si(OSiH₃)₂(CH₃)–OSiH₃", "ωB97M-V": 105.0, "PBE0-D3(BJ)": 103.3, "r²SCAN-D4": 93.8, "LC-ωPBE-D3(BJ)": 100.6, "ωB97M-V in C-PCM": 114.5}], "agreement": {"margin": 4.0, "all methods": {"on_each_member's_sign": {"agree": 3, "disagree": 0}, "on_each_pair's_order": {"agree": 3, "disagree": 0}}, "PBE0-D3(BJ) against ωB97M-V": {"on_each_member's_sign": {"agree": 3, "disagree": 0}, "on_each_pair's_order": {"agree": 3, "disagree": 0}, "mean_difference": -1.17, "mean_absolute_difference_as_percent_of_the_mean_size": 1.5, "mean_absolute_difference_in_changes_between_members_as_percent_of_their_mean_size": 6.3}, "r²SCAN-D4 against ωB97M-V": {"on_each_member's_sign": {"agree": 3, "disagree": 0}, "on_each_pair's_order": {"agree": 3, "disagree": 0}, "mean_difference": -11.6, "mean_absolute_difference_as_percent_of_the_mean_size": 13.3, "mean_absolute_difference_in_changes_between_members_as_percent_of_their_mean_size": 2.6}, "LC-ωPBE-D3(BJ) against ωB97M-V": {"on_each_member's_sign": {"agree": 3, "disagree": 0}, "on_each_pair's_order": {"agree": 3, "disagree": 0}, "mean_difference": -3.4, "mean_absolute_difference_as_percent_of_the_mean_size": 3.9, "mean_absolute_difference_in_changes_between_members_as_percent_of_their_mean_size": 7.7}, "ωB97M-V in C-PCM against ωB97M-V": {"on_each_member's_sign": {"agree": 3, "disagree": 0}, "on_each_pair's_order": {"agree": 3, "disagree": 0}, "mean_difference": 10.0, "mean_absolute_difference_as_percent_of_the_mean_size": 11.5, "mean_absolute_difference_in_changes_between_members_as_percent_of_their_mean_size": 9.1}}}]}